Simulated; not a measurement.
{"series": "Ordered monolayers: R–COOH → RCOO* + ½ H₂; bare Ag(111); 2.78 molecules per nm²", "what_changes": "the tail", "about": "These values are gathered from the members' own records, and the series may have further members that aren't given here. A pair of members is compared in the methods that have both. The methods disagree on it if two put it in opposite orders, each by more than any stated margin, and it's otherwise too close to tell if one is within that margin. Signs are counted likewise. A percentage is null where the mean size is within the margin. Agreement between methods doesn't show that they're right.", "quantities": [{"quantity": "the energy of the equation, per molecule, in eV", "methods_and_checks": ["Plane-wave PAW DFT in VASP 6.6.1, at 0 K with no vibrations. rev-vdW-DF2 relaxed the structures, and r²SCAN+rVV10, optB88-vdW and BEEF-vdW are single points on those. These calculations missed our marks against measured monolayers, as their changes of work function are off by 69 to 87%, mostly too negative, and their energies are unchecked. A second, harder search of 55 random layers found a packing over 0.1 eV lower for 3 of them, by up to 0.3 eV (16%). It moved their changes of work function, which depend strongly on the packing, by about 0.14 eV (12%) on average, and by up to 1.6 eV."], "members": [{"member": "R = 1H,1H,2H,2H-perfluorohexyl", "rev-vdW-DF2": -0.61, "r²SCAN+rVV10": -0.91, "optB88-vdW": -0.97, "BEEF-vdW": -0.55}, {"member": "R = pentafluorophenyl", "rev-vdW-DF2": -0.6, "r²SCAN+rVV10": -0.91, "optB88-vdW": -0.89, "BEEF-vdW": -0.44}, {"member": "R = 1H,1H,2H,2H-perfluorodecyl", "rev-vdW-DF2": -0.87, "r²SCAN+rVV10": -1.27, "optB88-vdW": -1.45, "BEEF-vdW": -0.92}], "agreement": {"margin": 0.1, "all methods": {"on_each_member's_sign": {"agree": 3, "disagree": 0}, "on_each_pair's_order": {"agree": 2, "disagree": 0, "too_close_to_tell": 1}}, "r²SCAN+rVV10 against rev-vdW-DF2": {"on_each_member's_sign": {"agree": 3, "disagree": 0}, "on_each_pair's_order": {"agree": 2, "disagree": 0, "too_close_to_tell": 1}, "mean_difference": -0.337, "mean_absolute_difference_as_percent_of_the_mean_size": 48.6, "mean_absolute_difference_in_changes_between_members_as_percent_of_their_mean_size": 37.0}, "optB88-vdW against rev-vdW-DF2": {"on_each_member's_sign": {"agree": 3, "disagree": 0}, "on_each_pair's_order": {"agree": 2, "disagree": 0, "too_close_to_tell": 1}, "mean_difference": -0.41, "mean_absolute_difference_as_percent_of_the_mean_size": 59.1, "mean_absolute_difference_in_changes_between_members_as_percent_of_their_mean_size": 107.4}, "BEEF-vdW against rev-vdW-DF2": {"on_each_member's_sign": {"agree": 3, "disagree": 0}, "on_each_pair's_order": {"agree": 2, "disagree": 0, "too_close_to_tell": 1}, "mean_difference": 0.0567, "mean_absolute_difference_as_percent_of_the_mean_size": 13.0, "mean_absolute_difference_in_changes_between_members_as_percent_of_their_mean_size": 77.8}}}, {"quantity": "the change of work function, in eV", "methods_and_checks": ["Plane-wave PAW DFT in VASP 6.6.1, at 0 K with no vibrations. rev-vdW-DF2 relaxed the structures, and r²SCAN+rVV10, optB88-vdW and BEEF-vdW are single points on those. These calculations missed our marks against measured monolayers, as their changes of work function are off by 69 to 87%, mostly too negative, and their energies are unchecked. A second, harder search of 55 random layers found a packing over 0.1 eV lower for 3 of them, by up to 0.3 eV (16%). It moved their changes of work function, which depend strongly on the packing, by about 0.14 eV (12%) on average, and by up to 1.6 eV."], "members": [{"member": "R = 1H,1H,2H,2H-perfluorohexyl", "rev-vdW-DF2": 1.18, "r²SCAN+rVV10": 1.23, "optB88-vdW": 1.21, "BEEF-vdW": 1.37}, {"member": "R = pentafluorophenyl", "rev-vdW-DF2": 0.72, "r²SCAN+rVV10": 0.74, "optB88-vdW": 0.76, "BEEF-vdW": 0.9}, {"member": "R = 1H,1H,2H,2H-perfluorodecyl", "rev-vdW-DF2": 1.25, "r²SCAN+rVV10": 1.29, "optB88-vdW": 1.29, "BEEF-vdW": 1.43}], "agreement": {"margin": 0.3, "all methods": {"on_each_member's_sign": {"agree": 3, "disagree": 0}, "on_each_pair's_order": {"agree": 2, "disagree": 0, "too_close_to_tell": 1}}, "r²SCAN+rVV10 against rev-vdW-DF2": {"on_each_member's_sign": {"agree": 3, "disagree": 0}, "on_each_pair's_order": {"agree": 2, "disagree": 0, "too_close_to_tell": 1}, "mean_difference": 0.0367, "mean_absolute_difference_as_percent_of_the_mean_size": 3.5, "mean_absolute_difference_in_changes_between_members_as_percent_of_their_mean_size": 5.7}, "optB88-vdW against rev-vdW-DF2": {"on_each_member's_sign": {"agree": 3, "disagree": 0}, "on_each_pair's_order": {"agree": 2, "disagree": 0, "too_close_to_tell": 1}, "mean_difference": 0.0367, "mean_absolute_difference_as_percent_of_the_mean_size": 3.5, "mean_absolute_difference_in_changes_between_members_as_percent_of_their_mean_size": 1.9}, "BEEF-vdW against rev-vdW-DF2": {"on_each_member's_sign": {"agree": 3, "disagree": 0}, "on_each_pair's_order": {"agree": 2, "disagree": 0, "too_close_to_tell": 1}, "mean_difference": 0.183, "mean_absolute_difference_as_percent_of_the_mean_size": 17.5, "mean_absolute_difference_in_changes_between_members_as_percent_of_their_mean_size": 1.9}}}]}